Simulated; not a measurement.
{"material": "I-42d ZnGeP₂(100) on P4/nmm CaHBr(001)", "family": "junctions of semiconductors and insulators", "design": {"substrate": "CaHBr", "film": "ZnGeP2", "fit": 1}, "method": "One abrupt interface between two stoichiometric slabs in vacuum, at 0 K, with the film strained to the substrate. Indices are on the axes of each space group's standard setting. Each crystal was relaxed beforehand in r²SCAN+rVV10 in VASP. The learned potential PET-MAD ranked its faces and endings, and with D3 chose the arrangement, and but for magnetic metals and some other magnets set the film's thinning and inner displacements and each slab's far face, which DFT holds as they are. r²SCAN+rVV10 in our DFT code (PAW, 480 eV, dipole correction) relaxed up to 6 Å on each side of the interface, and the same atoms of each slab alone, for up to three pairs of endings. The values are those of the pair with the highest work of separation less the cost of its two cuts, which is the potential's less what the bare slabs gain in DFT. Band edges are those of the unstrained bulk crystals in HSE06, plus any spin–orbit shift from r²SCAN in VASP, lined up by the atoms' potentials in each slab's middle, and followed to the interface along any field there.", "check_against_measurements": {"summary": "The valence offsets were compared with published measurements on 103 pairs, whatever face was measured, and the conduction offsets on 40, many of them derived from measured gaps. They were 0.91 and 0.93 eV off (root mean square). Half of the valence offsets were within 0.38 eV, but 19 missed by over 1 eV, and the worst by 3.9 eV. Sorted afterwards, those with a face that is said to be made neutral by a partly filled plane, or with a warning of a field, did no better than predicting no change, and those with a gap of over 6 eV were about 1.2 eV off. The work and the dipole are unchecked. About a fifth of the library was added after this comparison: most of its magnets, ordered alloys and semimetals, every crystal of over 24 atoms, and those with Pr, Nd or a noble gas.", "properties": {"valence offset": {"bar": "missed, with a mean error in a change of 0.92 eV, against a bar of 0.35 and 1.76 for predicting no change", "least_change_taken_as_resolved": "0.95 eV"}, "conduction offset": {"bar": "missed, with a mean error in a change of 0.70 eV, against a bar of 0.35 and 1.42 for predicting no change", "least_change_taken_as_resolved": "0.95 eV"}}}, "warnings": ["Nothing tests how far the two crystals would react in time, or whether this interface could be grown. Other faces, endings or oxygen contents can give very different values."], "caution": "Some of these results are doubtful; see the notes after them.", "substrate": {"formula": "CaHBr", "space_group": "P4/nmm", "lattice_lengths_A": [3.84, 3.84, 7.88], "face": "(001)", "cells_in_the_ending": 1, "outer_planes_before_relaxing": "Br, Ca at 1.3 Å, H₂ at 2.6 Å", "on_the_relaxed_bare_face": "each element's outermost atom lies at a depth of 0.0 Å for Br, 1.4 Å for Ca and 2.6 Å for H", "hse06_gap_eV": 5.15, "r2scan_rvv10_gap_without_spin_orbit_coupling_eV": 4.43, "spin_orbit_coupling_included": true, "bare_ionisation_energy_eV": 7.41, "bare_electron_affinity_eV": 2.26}, "film": {"formula": "ZnGeP2", "space_group": "I-42d", "lattice_lengths_A": [5.432, 5.432, 10.681], "face": "(100)", "cells_in_the_ending": 1, "outer_planes_before_relaxing": "P₂, Zn₂Ge₂ at 1.4 Å, P₄ at 2.7 Å (the cut goes through a plane of P₄, and leaves it partly filled, with P₂)", "on_the_relaxed_bare_face": "each element's outermost atom lies at a depth of 0.0 Å for P, 1.4 Å for Ge and 1.5 Å for Zn", "note": "The lattice lengths are the unstrained crystal's, and the bare levels the strained film's.", "hse06_gap_eV": 1.87, "r2scan_rvv10_gap_without_spin_orbit_coupling_eV": 1.39, "spin_orbit_coupling_included": true, "bare_ionisation_energy_eV": 5.62, "bare_electron_affinity_eV": 3.75}, "fit": "1 cell of ZnGeP₂(100) on 4 of CaHBr(001), with [010] along [110], in 59.0 Å² and 144 atoms; the film is strained by +1.7% and +0.0% in the plane and −0.7% along its normal", "values": {"valence_offset_eV": 1.53, "conduction_offset_eV": -1.76, "work_of_separation_J_per_m2": 0.25, "shortest_distance_across_A": 3.21, "interface_dipole_eV": -0.27, "alignment": "straddling (type I), with the lower conduction edge in ZnGeP₂ and the higher valence edge in ZnGeP₂"}, "standard_errors": {}, "definitions": {"valence_offset_eV": "The film's valence edge less the substrate's.", "conduction_offset_eV": "The film's conduction edge less the substrate's.", "work_of_separation_J_per_m2": "The energy to part the interface into two relaxed slabs, with the film still strained.", "shortest_distance_across_A": "The shortest distance between an atom of the substrate and one of the film.", "interface_dipole_eV": "How far joining raises the film's levels against the substrate's, from where a common vacuum level puts them."}, "search": ["the learned potential PET-MAD, with D3's dispersion, relaxed 32 placings of 2 pairs of endings, and has a work of separation of 0.29 J/m² for this one", "CaHBr ends, before relaxing and in one cell of its face, in Br, Ca at 1.3 Å, H₂ at 2.6 Å", "ZnGeP₂ ends, before relaxing and in one cell of its face, in P₂, Zn₂Ge₂ at 1.4 Å, P₄ at 2.7 Å (the cut goes through a plane of P₄, and leaves it partly filled, with P₂)"], "other_endings": ["in the same DFT with ZnGeP₂ ending in ZnGe, P₄ at 1.4 Å, Zn₂Ge₂ at 2.7 Å (the cut goes through a plane of Zn₂Ge₂, and leaves it partly filled, with ZnGe), which ranks 0.14 J/m² behind: valence offset +2.49 eV, conduction offset −0.79 eV, dipole +0.04 eV and work of separation 0.21 J/m², with a bare ionisation energy of 4.95 eV for ZnGeP₂ and Zn–Br nearest across (its joined cell's furthest atom, of Ge, moved 1.19 Å)"], "bonding": "shortest distance across 3.21 Å (P–Br, the film's atom first); contacts within 1.17 times their covalent radii and 0.7 Å of both atoms' shortest: P–Ca 1.7 per nm² at 3.29 Å", "structure": {"cell_A": [[3.84, 3.84, 0.0], [-7.681, 7.681, 0.0], [0.0, 0.0, 60.48]], "symbols": "Br Ca H H Ca Br Br Ca H H Ca Br Br Ca H H Ca Br Br Ca H H Ca Br Br Ca H H Ca Br Br Ca H H Ca Br Br Ca H H Ca Br Br Ca H H Ca Br Br Ca H H Ca Br Br Ca H H Ca Br Br Ca H H Ca Br Br Ca H H Ca Br P P Zn Zn Ge Ge P P P P Zn Zn Ge Ge P P P P Zn Zn Ge Ge P P P P Zn Zn Ge Ge P P P P Zn Zn Ge Ge P P P P Zn Zn Ge Ge P P P P Zn Zn Ge Ge P P P P Zn Zn Ge Ge P P P P Zn Zn Ge Ge P P", "substrate_atoms": 72, "positions_from_the_learned_potential_A": [[-1.92, 3.84, 6.65], [-3.84, 5.76, 8.0], [-3.84, 3.84, 9.29], [-1.93, 5.76, 9.29], [-1.93, 3.84, 10.58], [-3.84, 5.76, 11.88], [-1.92, 3.84, 14.55], [-3.84, 5.76, 15.87], [-3.84, 3.84, 17.16], [-1.92, 5.76, 17.16], [-1.92, 3.84, 18.45], [-3.84, 5.76, 19.76], [-1.92, 3.84, 22.43], [-3.82, 5.77, 23.81], [-3.84, 3.84, 25.09], [-1.93, 5.76, 25.08], [-1.95, 3.78, 26.43], [-3.88, 5.98, 27.51], [-1.92, 7.69, 6.65], [-3.84, 9.6, 8.0], [-3.84, 7.68, 9.29], [-1.93, 9.6, 9.29], [-1.93, 7.68, 10.58], [-3.84, 9.6, 11.88], [-1.92, 7.68, 14.55], [-3.84, 9.6, 15.87], [-3.84, 7.68, 17.16], [-1.92, 9.6, 17.16], [-1.92, 7.68, 18.45], [-3.84, 9.6, 19.76], [-1.92, 7.68, 22.43], [-3.82, 9.59, 23.71], [-3.82, 7.74, 25.03], [-5.77, 5.78, 25.04], [-1.89, 7.74, 26.45], [-3.88, 9.68, 27.69], [-5.76, 7.69, 6.65], [-0.0, 1.92, 8.0], [-0.0, 0.0, 9.29], [1.91, 1.92, 9.29], [-5.77, 7.68, 10.58], [0.0, 1.92, 11.88], [-5.76, 7.68, 14.55], [0.0, 1.92, 15.87], [0.0, 0.0, 17.16], [1.92, 1.92, 17.16], [-5.76, 7.68, 18.45], [0.0, 1.92, 19.76], [-5.76, 7.68, 22.43], [-0.02, 1.93, 23.7], [-7.67, 7.68, 24.98], [-5.76, 9.6, 24.98], [-5.78, 7.73, 26.25], [0.04, 1.86, 27.69], [1.92, 3.84, 6.65], [-0.0, 5.76, 8.0], [-0.0, 3.84, 9.29], [1.91, 5.76, 9.29], [1.91, 3.84, 10.58], [-0.0, 5.76, 11.88], [1.92, 3.84, 14.55], [-0.0, 5.76, 15.87], [0.0, 3.84, 17.16], [-1.92, 1.92, 17.16], [1.92, 3.84, 18.45], [-0.0, 5.76, 19.76], [1.92, 3.84, 22.43], [-0.02, 5.76, 23.81], [-0.02, 3.78, 25.01], [-1.9, 1.91, 25.02], [1.94, 3.79, 26.23], [0.05, 5.54, 27.46], [-3.7, 5.13, 53.83], [0.14, 6.73, 53.75], [0.83, 2.31, 52.14], [-5.34, 5.85, 52.32], [-1.89, 5.9, 52.43], [-1.7, 2.42, 52.39], [-1.98, 4.16, 50.88], [1.73, 4.24, 51.16], [-2.21, 7.84, 51.14], [-5.97, 7.92, 51.25], [-4.06, 4.12, 49.78], [-0.08, 4.11, 49.62], [3.64, 4.02, 49.84], [-4.07, 7.95, 49.79], [-4.02, 9.84, 48.44], [-4.03, 6.05, 48.41], [-0.16, 2.08, 48.42], [-0.16, 6.06, 48.37], [1.75, 2.18, 47.06], [-5.93, 6.02, 47.06], [-2.09, 6.02, 47.06], [-2.09, 2.18, 47.06], [-2.09, 4.1, 45.74], [1.77, 4.11, 45.72], [-2.11, 7.92, 45.71], [-5.93, 7.94, 45.7], [-4.01, 4.1, 44.37], [-0.17, 4.1, 44.37], [-0.17, 0.26, 44.37], [-4.01, 7.94, 44.37], [-4.01, 9.86, 43.04], [-3.99, 6.03, 43.02], [-0.19, 2.16, 43.02], [-0.17, 6.02, 43.0], [1.75, 2.18, 41.67], [-5.93, 6.02, 41.67], [-2.09, 6.02, 41.67], [-2.09, 2.18, 41.67], [-2.09, 4.1, 40.34], [1.77, 4.11, 40.32], [-2.11, 7.92, 40.32], [-5.93, 7.94, 40.3], [-4.01, 4.1, 38.97], [-0.17, 4.1, 38.97], [-0.17, 0.26, 38.97], [-4.01, 7.94, 38.97], [-4.01, 9.86, 37.65], [-3.99, 6.03, 37.63], [-0.19, 2.16, 37.62], [-0.17, 6.02, 37.61], [1.75, 2.18, 36.28], [-5.93, 6.02, 36.28], [-2.09, 6.02, 36.28], [-2.09, 2.18, 36.28], [-2.12, 4.09, 34.97], [1.85, 4.09, 34.92], [-2.12, 7.96, 34.93], [-5.91, 7.95, 34.89], [-4.03, 4.14, 33.57], [-0.17, 4.0, 33.72], [-0.09, 0.29, 33.5], [-4.02, 8.01, 33.56], [-4.0, 9.9, 32.09], [-3.91, 6.14, 32.21], [-0.29, 2.2, 32.18], [-0.21, 5.91, 32.46], [1.62, 3.07, 31.14], [-1.94, 9.33, 31.06], [-1.96, 5.82, 30.94], [1.54, 5.61, 30.97], [-2.74, 3.79, 29.67], [-1.23, 7.66, 29.6]], "relaxed_positions_A": [[-1.92, 3.84, 6.65], [-3.84, 5.76, 8.0], [-3.84, 3.84, 9.29], [-1.93, 5.76, 9.29], [-1.93, 3.84, 10.58], [-3.84, 5.76, 11.88], [-1.92, 3.84, 14.55], [-3.84, 5.76, 15.87], [-3.84, 3.84, 17.16], [-1.92, 5.76, 17.16], [-1.92, 3.84, 18.45], [-3.84, 5.76, 19.76], [-1.92, 3.84, 22.43], [-3.82, 5.77, 23.79], [-3.84, 3.85, 25.08], [-1.92, 5.76, 25.07], [-1.93, 3.79, 26.38], [-3.87, 5.98, 27.53], [-1.92, 7.69, 6.65], [-3.84, 9.6, 8.0], [-3.84, 7.68, 9.29], [-1.93, 9.6, 9.29], [-1.93, 7.68, 10.58], [-3.84, 9.6, 11.88], [-1.92, 7.68, 14.55], [-3.84, 9.6, 15.87], [-3.84, 7.68, 17.16], [-1.92, 9.6, 17.16], [-1.92, 7.68, 18.45], [-3.84, 9.6, 19.76], [-1.92, 7.68, 22.43], [-3.82, 9.6, 23.7], [-3.82, 7.74, 25.02], [-5.77, 5.78, 25.03], [-1.9, 7.74, 26.4], [-3.87, 9.68, 27.72], [-5.76, 7.69, 6.65], [-0.0, 1.92, 8.0], [-0.0, 0.0, 9.29], [1.91, 1.92, 9.29], [-5.77, 7.68, 10.58], [0.0, 1.92, 11.88], [-5.76, 7.68, 14.55], [0.0, 1.92, 15.87], [0.0, 0.0, 17.16], [1.92, 1.92, 17.16], [-5.76, 7.68, 18.45], [0.0, 1.92, 19.76], [-5.76, 7.68, 22.43], [-0.01, 1.93, 23.69], [-7.67, 7.69, 24.99], [-5.76, 9.6, 24.98], [-5.78, 7.73, 26.25], [0.04, 1.88, 27.72], [1.92, 3.84, 6.65], [-0.0, 5.76, 8.0], [-0.0, 3.84, 9.29], [1.91, 5.76, 9.29], [1.91, 3.84, 10.58], [0.0, 5.76, 11.88], [1.92, 3.84, 14.55], [0.0, 5.76, 15.87], [0.0, 3.84, 17.16], [-1.92, 1.92, 17.16], [1.92, 3.84, 18.45], [0.0, 5.76, 19.76], [1.92, 3.84, 22.43], [-0.02, 5.76, 23.79], [-0.01, 3.78, 25.0], [-1.9, 1.91, 25.02], [1.95, 3.8, 26.23], [0.05, 5.55, 27.48], [-3.71, 5.13, 53.84], [0.14, 6.73, 53.76], [0.82, 2.31, 52.14], [-5.34, 5.85, 52.33], [-1.89, 5.9, 52.44], [-1.71, 2.42, 52.4], [-1.99, 4.16, 50.89], [1.72, 4.24, 51.17], [-2.21, 7.85, 51.15], [-5.98, 7.92, 51.25], [-4.07, 4.13, 49.78], [-0.09, 4.11, 49.63], [3.63, 4.02, 49.84], [-4.08, 7.95, 49.8], [-4.03, 9.85, 48.45], [-4.04, 6.06, 48.42], [-0.17, 2.09, 48.42], [-0.17, 6.06, 48.38], [1.74, 2.18, 47.07], [-5.94, 6.02, 47.07], [-2.1, 6.02, 47.07], [-2.1, 2.18, 47.07], [-2.1, 4.1, 45.74], [1.76, 4.11, 45.72], [-2.12, 7.92, 45.72], [-5.94, 7.94, 45.7], [-4.02, 4.1, 44.37], [-0.18, 4.1, 44.37], [-0.18, 0.26, 44.37], [-4.02, 7.94, 44.37], [-4.02, 9.86, 43.05], [-4.0, 6.03, 43.03], [-0.19, 2.16, 43.02], [-0.18, 6.02, 43.01], [1.74, 2.18, 41.68], [-5.94, 6.02, 41.68], [-2.1, 6.02, 41.68], [-2.1, 2.18, 41.68], [-2.1, 4.1, 40.35], [1.76, 4.11, 40.33], [-2.12, 7.92, 40.33], [-5.94, 7.94, 40.31], [-4.02, 4.1, 38.98], [-0.18, 4.1, 38.98], [-0.18, 0.26, 38.98], [-4.02, 7.94, 38.98], [-4.02, 9.86, 37.65], [-4.0, 6.03, 37.63], [-0.19, 2.16, 37.63], [-0.18, 6.02, 37.61], [1.74, 2.18, 36.28], [-5.94, 6.02, 36.28], [-2.1, 6.02, 36.28], [-2.1, 2.18, 36.28], [-2.13, 4.09, 34.98], [1.84, 4.09, 34.92], [-2.12, 7.96, 34.93], [-5.92, 7.95, 34.9], [-4.03, 4.12, 33.56], [-0.18, 3.98, 33.73], [-0.09, 0.29, 33.51], [-4.03, 8.01, 33.56], [-4.01, 9.9, 32.1], [-3.93, 6.12, 32.23], [-0.29, 2.2, 32.18], [-0.22, 5.88, 32.47], [1.62, 3.05, 31.12], [-1.96, 9.32, 31.07], [-1.99, 5.81, 30.96], [1.54, 5.61, 30.97], [-2.77, 3.79, 29.69], [-1.24, 7.65, 29.62]], "largest_force_eV_per_A": 0.019}, "notes_on_the_results": {"known_limit": "Our DFT code often warns that a k-mesh, which is shifted off Γ, lacks the crystal's symmetry. For 107 bulk crystals with that warning, the HSE06 gaps were within 0.1 eV of VASP's. Its effect on the slabs is untested. ", "warnings": ["ZnGeP₂'s bare levels, and so the dipole, are those of its partly filled plane, and may be far from a real surface's. So may the line-up, where the crystals hardly bond."]}, "run_times": ["structure search with the learned potential PET-MAD and D3 (144 atoms): 281 s on 16 vCPUs (AMD EPYC).", "r²SCAN+rVV10 potentials and edges of a bulk crystal in our DFT code, 2 runs (6 to 8 atoms): 5 s each on 16 vCPUs (AMD EPYC).", "HSE06 band edges of a bulk crystal in our DFT code, 2 runs (6 to 8 atoms): 5 to 21 s each on 16 vCPUs (AMD EPYC).", "r²SCAN+rVV10 relaxation of a slab in our DFT code, 5 runs (72 to 144 atoms): 26 to 465 s each on 16 vCPUs (AMD EPYC, Intel Xeon).", "r²SCAN+rVV10 single point of a slab in our DFT code, 5 runs (72 to 144 atoms): 39 to 193 s each on 16 vCPUs (Intel Xeon)."]}